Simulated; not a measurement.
{"series": "Core-level shifts of the host's atoms around a guest on a site of C next to N on a site of C in 4H-SiC", "what_changes": "the guest and the charge, and with them at times the shape or the kind of site", "about": "These values are gathered from the members' own records, and the series may have further members that aren't given here. A pair of members is compared in the methods that have both. The methods disagree on it if two put it in opposite orders, each by more than any stated margin, and it's otherwise too close to tell if one is within that margin. Signs are counted likewise. A percentage is null where the mean size is within the margin. Agreement between methods doesn't show that they're right.", "quantities": [{"quantity": "the Si 2p shift of the defect's own Si, or else of the one whose bonds it changes most, or if our count of bonds finds none, of the one within 5.5 Å that has the largest initial-state shift, against its own site in the perfect crystal (or, if it's on none, the mean of the sites), in eV", "methods_and_checks": ["Each is a ΔSCF shift in VASP, with a whole core hole, on r²SCAN's structure in a cell of 160 sites, and is positive for a higher binding energy. A small v is a vacancy. This method missed its lab check: r²SCAN's shifts of hosts' atoms were a mean 56% off those measured for the same bonds at surfaces, at interfaces and in films, mostly too large at charged defects and too small at neutral ones, and its shifts of guests were 89% off. That of Si–H in silicon had the wrong sign, and no metal's line was checked. In our tests on a few gas molecules, the frozen core of this PAW file for Si made Si 2p shifts about 10% larger than all-electron ΔSCF's in PySCF with bonds to F or Cl, and about 20% with bonds to O."], "members": [{"member": "B_C–N_C(0)", "note": "The Si is on or near a site of its own, 1.9 Å from the nearest part of the defect, and has 2 C at 1.88 Å, 1 B at 1.89 Å and 1 N at 1.95 Å. The site of C that holds B is of kind 2 of 2, which has 4 Si at 1.89 Å in the perfect crystal. The site of C that holds N is of kind 1 of 2, which has 4 Si at 1.88 to 1.90 Å in the perfect crystal. Another Si's initial-state shift in r²SCAN is the other way, +0.69 eV against this one's -0.09.", "r²SCAN": -0.13, "HSE06": -0.11, "PBEsol": -0.12}, {"member": "Cl_C–N_C(+2)", "note": "The Si is on or near a site of its own, 1.8 Å from the nearest part of the defect, and has 1 N at 1.78 Å, 2 C at 1.89 Å and 1 Si at 2.33 Å. The site of C that holds Cl is of kind 1 of 2, which has 4 Si at 1.88 to 1.90 Å in the perfect crystal. The site of C that holds N is of kind 1 of 2, which has 4 Si at 1.88 to 1.90 Å in the perfect crystal.", "r²SCAN": 0.41, "HSE06": 0.42, "PBEsol": 0.45}, {"member": "Cl_C–N_C(0)", "note": "The Si is on or near a site of its own, 1.8 Å from the nearest part of the defect, and has 1 N at 1.78 Å, 2 C at 1.88 Å and 1 Si at 2.33 Å. The site of C that holds Cl is of kind 1 of 2, which has 4 Si at 1.88 to 1.90 Å in the perfect crystal. The site of C that holds N is of kind 1 of 2, which has 4 Si at 1.88 to 1.90 Å in the perfect crystal.", "r²SCAN": -0.13, "HSE06": -0.11, "PBEsol": -0.1}, {"member": "F_C–N_C(0)", "note": "The Si is on or near a site of its own, 1.6 Å from the nearest part of the defect, and has 1 F at 1.64 Å, 2 C at 1.83 Å and 3 Si at 2.40 to 2.65 Å. The empty site of C is of kind 2 of 2, which has 4 Si at 1.89 Å in the perfect crystal. The site of C that holds N is of kind 1 of 2, which has 4 Si at 1.88 to 1.90 Å in the perfect crystal.", "r²SCAN": 0.23, "HSE06": 0.26, "PBEsol": 0.21}, {"member": "N_C–N_C(0)", "note": "The Si is on or near a site of its own, 1.9 Å from the nearest part of the defect, and has 2 C at 1.84 Å, 1 N at 1.86 Å and 3 Si at 2.40 to 2.58 Å. The site of C that holds N is of kind 2 of 2, which has 4 Si at 1.89 Å in the perfect crystal. The site of C that holds N is of kind 1 of 2, which has 4 Si at 1.88 to 1.90 Å in the perfect crystal. Another Si's initial-state shift in r²SCAN is the other way, +0.54 eV against this one's -0.02.", "r²SCAN": -0.35, "HSE06": -0.36, "PBEsol": -0.27}], "agreement": {"margin": 0.1, "all methods": {"on_each_member's_sign": {"agree": 4, "disagree": 0, "too_close_to_tell": 1}, "on_each_pair's_order": {"agree": 9, "disagree": 0, "too_close_to_tell": 1}}, "HSE06 against r²SCAN": {"on_each_member's_sign": {"agree": 5, "disagree": 0}, "on_each_pair's_order": {"agree": 9, "disagree": 0, "too_close_to_tell": 1}, "mean_difference": 0.014, "mean_absolute_difference_as_percent_of_the_mean_size": 7.2, "mean_absolute_difference_in_changes_between_members_as_percent_of_their_mean_size": 4.8}, "PBEsol against r²SCAN": {"on_each_member's_sign": {"agree": 4, "disagree": 0, "too_close_to_tell": 1}, "on_each_pair's_order": {"agree": 9, "disagree": 0, "too_close_to_tell": 1}, "mean_difference": 0.028, "mean_absolute_difference_as_percent_of_the_mean_size": 14.4, "mean_absolute_difference_in_changes_between_members_as_percent_of_their_mean_size": 12.2}}}]}